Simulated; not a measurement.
{"material": "amorphous Al₅₄Si₄₆ oxynitride with 5% N", "family": "silicate, aluminate and oxynitride glasses", "design": {"Al": 54, "Mg": 0, "Sr": 0, "La": 0, "Y": 0, "Sc": 0, "Ta": 0, "Ti": 0, "nitrogen": 5}, "nominal_atomic_percent": {"Al": 20.09, "Si": 17.11, "O": 59.66, "N": 3.14}, "method": "One small cell of this glass, which a learned potential quenched from the melt. r²SCAN in the DFT code relaxed the atoms without spin, in a cell whose volume the potential had set, and HSE06 was run on the result. A gap lies between a cell's highest filled and lowest empty levels at Γ, so tail and defect states count. The formation energy is from the elements' crystals and O₂ and N₂ molecules, with no correction. The quench is many orders of magnitude faster than any real melt's, and the glass has no hydrogen or pores, so a deposited film may be denser or lighter. This composition may crystallise, unmix or lose nitrogen when it is really melted.", "check_against_measurements": "None of these values has been checked against measurements.", "atoms_in_the_cell": {"Al": 15, "N": 3, "O": 46, "Si": 14}, "shows_crystalline_order": false, "formation_energy_ev_per_atom": -2.85, "r2scan_gap_ev": 4.255, "hse06_gap_ev": 5.265, "relaxation": {"converged": true, "steps": 5, "energy_change_ev": -0.073, "largest_force_left_ev_per_angstrom": 0.028}, "structure_from_the_learned_potential": {"cubic_cell_side_angstrom": 10.058, "positions_angstrom": {"Al": [[5.034, 9.15, 7.913], [8.957, 9.101, 4.953], [9.01, 7.01, 1.968], [6.312, 2.801, 4.202], [3.316, 9.367, 2.745], [0.036, 9.6, 2.71], [3.391, 4.187, 7.917], [2.621, 4.799, 5.033], [0.244, 4.003, 7.112], [6.821, 8.43, 2.62], [5.071, 5.565, 0.25], [7.245, 5.78, 4.377], [2.033, 7.951, 4.786], [8.996, 9.717, 8.099], [4.282, 2.231, 1.852]], "N": [[8.506, 8.627, 3.24], [5.741, 8.933, 9.567], [8.443, 3.011, 1.019]], "O": [[10.031, 7.798, 5.409], [2.383, 7.974, 6.478], [2.934, 0.986, 5.773], [3.482, 1.139, 3.113], [1.877, 7.632, 9.14], [2.28, 3.225, 4.393], [4.612, 1.193, 0.521], [4.765, 2.616, 4.874], [9.634, 4.235, 8.703], [5.307, 7.72, 7.001], [3.667, 7.918, 3.817], [9.846, 0.732, 1.501], [3.475, 4.887, 9.601], [4.117, 5.439, 4.315], [9.88, 2.431, 6.475], [3.397, 3.699, 1.768], [6.22, 6.371, 8.99], [2.042, 6.14, 1.277], [8.743, 1.01, 9.136], [1.532, 6.151, 4.481], [6.911, 5.843, 6.078], [9.132, 5.558, 0.999], [7.645, 2.183, 5.025], [7.009, 4.314, 3.362], [2.046, 4.525, 6.799], [3.402, 2.463, 7.998], [5.221, 0.623, 7.113], [4.744, 5.05, 7.307], [2.823, 8.785, 1.19], [1.606, 9.178, 3.553], [0.61, 9.497, 7.813], [4.646, 6.402, 1.726], [8.213, 8.222, 8.627], [3.222, 9.741, 8.107], [8.447, 0.042, 6.393], [0.322, 8.039, 1.427], [7.396, 7.537, 1.109], [9.612, 5.158, 6.015], [8.924, 6.083, 3.709], [5.33, 9.337, 2.221], [1.07, 3.809, 0.633], [7.22, 0.515, 1.096], [6.179, 7.031, 3.636], [6.132, 4.325, 0.712], [5.992, 2.414, 2.463], [9.722, 0.602, 4.417]], "Si": [[8.962, 1.492, 5.592], [3.297, 2.007, 4.554], [8.619, 1.301, 0.645], [7.023, 3.588, 1.783], [1.784, 7.666, 0.721], [10.005, 6.234, 4.952], [9.558, 4.198, 0.258], [6.996, 7.802, 9.568], [5.812, 6.222, 7.204], [4.568, 6.609, 3.322], [3.687, 1.1, 7.234], [1.942, 8.658, 7.851], [2.433, 4.609, 0.873], [5.687, 0.029, 0.737]]}}, "structure_relaxed_by_dft": {"cubic_cell_side_angstrom": 10.058, "positions_angstrom": {"Al": [[5.022, 9.167, 7.92], [8.968, 9.108, 4.95], [9.015, 7.011, 1.952], [6.316, 2.786, 4.212], [3.315, 9.363, 2.739], [0.039, 9.621, 2.691], [3.387, 4.192, 7.922], [2.61, 4.793, 5.047], [0.229, 3.99, 7.122], [6.828, 8.439, 2.607], [5.082, 5.57, 0.25], [7.248, 5.776, 4.37], [2.016, 7.946, 4.79], [8.995, 9.718, 8.093], [4.285, 2.234, 1.857]], "N": [[8.508, 8.644, 3.226], [5.739, 8.947, 9.568], [8.44, 2.993, 1.011]], "O": [[10.033, 7.797, 5.407], [2.387, 7.944, 6.482], [2.942, 0.996, 5.784], [3.484, 1.142, 3.124], [1.885, 7.623, 9.141], [2.268, 3.218, 4.409], [4.614, 1.199, 0.525], [4.761, 2.632, 4.881], [9.637, 4.206, 8.722], [5.307, 7.745, 6.989], [3.665, 7.921, 3.813], [9.859, 0.727, 1.466], [3.483, 4.893, 9.61], [4.095, 5.44, 4.306], [9.914, 2.408, 6.476], [3.412, 3.713, 1.789], [6.21, 6.375, 8.975], [2.041, 6.138, 1.291], [8.726, 1.016, 9.116], [1.515, 6.143, 4.483], [6.89, 5.859, 6.066], [9.139, 5.545, 1.01], [7.669, 2.19, 5.017], [7.003, 4.309, 3.374], [2.036, 4.524, 6.808], [3.398, 2.469, 8.0], [5.233, 0.65, 7.149], [4.73, 5.06, 7.286], [2.828, 8.781, 1.19], [1.605, 9.177, 3.55], [0.61, 9.489, 7.8], [4.645, 6.407, 1.721], [8.207, 8.22, 8.622], [3.221, 9.735, 8.092], [8.45, 0.039, 6.382], [0.327, 8.036, 1.424], [7.396, 7.535, 1.098], [9.592, 5.142, 6.011], [8.915, 6.093, 3.717], [5.335, 9.346, 2.224], [1.082, 3.802, 0.642], [7.231, 0.488, 1.106], [6.176, 7.036, 3.634], [6.133, 4.331, 0.728], [6.005, 2.401, 2.465], [9.717, 0.601, 4.397]], "Si": [[8.989, 1.492, 5.582], [3.299, 2.013, 4.567], [8.613, 1.283, 0.63], [7.026, 3.574, 1.782], [1.788, 7.665, 0.721], [9.991, 6.229, 4.963], [9.561, 4.175, 0.275], [6.99, 7.811, 9.56], [5.796, 6.239, 7.2], [4.56, 6.615, 3.32], [3.694, 1.108, 7.242], [1.937, 8.65, 7.856], [2.44, 4.614, 0.883], [5.694, 0.04, 0.739]]}}, "run_times": ["a learned potential's quench at 7 K/ps in LAMMPS, 4 melts to a run, 4 runs (398 to 403 atoms): 3,898 to 4,359 s each on 4 vCPUs (AMD EPYC).", "a learned potential's quench of 6 small cells in LAMMPS (78 atoms): 241 s on 4 vCPUs (AMD EPYC).", "r²SCAN relaxation, 6 runs (78 to 83 atoms): 22 to 132 s each on 16 vCPUs (AMD EPYC).", "r²SCAN single point, 6 runs (78 to 83 atoms): 7 to 15 s each on 16 vCPUs (AMD EPYC, Intel Xeon).", "HSE06 single point, 6 runs (78 to 83 atoms): 13 to 27 s each on 16 vCPUs (AMD EPYC)."]}